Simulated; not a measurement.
{"formula": "Na3P", "space_group": "P6_3cm", "property": "band gap", "method": {"name": "HSE06, without phonons or spin–orbit coupling, but for the values that name the coupling", "program": "dft", "known_error": "In our tests on 150 semiconductors to which it gave 1 to 4 eV, HSE06 missed the measured gap by 0.3 eV on average, and was up to about 1 eV too narrow in ionic ones."}, "structure": {"cell": {"a": 8.546, "c": 8.766}, "sites": [["Na", "2a", 0, 0, 0], ["Na", "4b", "1/3", "2/3", 0.0542], ["Na", "6c", 0.3056, 0, 0.2046], ["Na", "6c", 0.3579, 0, 0.8662], ["P", "6c", 0.3313, 0, 0.5354]], "relaxed_in": "r²SCAN", "starting_structure": "a guess, made by putting other elements into another crystal's structure, and relaxing or resizing it with learned potentials"}, "values": {"band_gap_eV": 1.07, "gap_type": "direct", "valence_top_at": "Γ", "conduction_bottom_at": "Γ", "least_direct_gap_eV": 1.07, "band_gap_with_spin_orbit_eV": 1.05}, "ground_state": {"method": "r²SCAN", "program": "dft", "energy_above_hull_meV_per_atom": 0, "band_gap_eV": 0.96, "magnetic_order": "none"}, "notes_on_the_results": {"notes": ["The gap with spin–orbit coupling is HSE06's, less the 0.02 eV that the coupling takes from the gap in r²SCAN on this structure."]}, "run_times": {"this_property": ["HSE06 single point with band energies (24 atoms, 48 k-points, bands at 4 k-points): 67 s on 16 vCPUs (Intel Xeon).", "r²SCAN+SOC single point with band energies (24 atoms, 48 k-points, with a search for the band edges over many further k-points): 92 s on 16 vCPUs (Intel Xeon).", "Together these used 42 vCPU-minutes.", "Of these, the runs added for a study of the band edges with spin–orbit coupling (methods run: r²SCAN+SOC) used 25 vCPU-minutes.", "A calculation may also rest on runs that weren't added for it."]}}